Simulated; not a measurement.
{"formula": "Hf4C2Se", "space_group": "R-3m", "property": "Bader charges", "method": {"name": "r²SCAN, with Bader's analysis of the density", "program": "our DFT code", "known_error": "In our tests on over 100 crystals, our DFT code's and VASP's mean charges of an element differed by 0.01 e in the median, and by about 0.3 e at most, in perchlorates, where our DFT code's match a calculation with all the electrons."}, "notes": ["Sites are numbered by element in the order of the structure's list, and are given only where an element's atoms differ by 0.05 e or more.", "A Bader charge is not an oxidation state: in a salt it's usually smaller, and in an alloy it also counts how the atoms share the space.", "Our own script averages the atoms' charges, and gives any maximum of the density on a bond between two like atoms of a non-metal or metalloid to those atoms.", "Electrons between the atoms, as in an electride, count as an atom's unless the density has a maximum there.", "The values leave out spin–orbit coupling."], "caution": "The crystal's structure or ground state is in some doubt; see the notes after the results.", "structure": {"cell": {"a": 3.374, "c": 34.455}, "sites": [["Hf", "6c", 0, 0, 0.1278], ["Hf", "6c", 0, 0, 0.2759], ["C", "6c", 0, 0, 0.4235], ["Se", "3a", 0, 0, 0]], "relaxed_in": "r²SCAN", "starting_structure": "a guess, made by putting other elements into a known structure and scaling its cell"}, "values": {"mean_charges_e": {"Hf": 1.46, "C": -2.28, "Se": -1.28}, "charges_of_unlike_sites_e": {"Hf1": 1.06, "Hf2": 1.85}, "mean_basin_volumes_Å3": {"Hf": 15.3, "C": 14.5, "Se": 22.9}}, "ground_state": {"method": "r²SCAN", "program": "our DFT code", "energy_above_hull_meV_per_atom": 51, "magnetic_order": "ferromagnetic", "kind_of_order_is_decided_in_this_method": false}, "notes_on_the_results": {"notes": ["The remaining notes are on the crystal's structure and ground state.", "The magnetic order is undecided, since the lowest states are too close to rank with confidence. DFT often gives a metal weak moments that the real one lacks, so this one's may not be real."]}, "run_times": {"this_property": ["Our DFT code, r²SCAN single point with Bader charges (7 atoms, 1,024 k-points, spin-polarised): 27 s on 16 vCPUs (AMD EPYC)."]}}